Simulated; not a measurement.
{"formula": "Fr2LuAgBr6", "space_group": "Fm-3m", "property": "Bader charges", "method": {"name": "r²SCAN+rVV10, with Bader's analysis of the density", "program": "our DFT code", "known_error": "In our tests on over 100 crystals, our DFT code's and VASP's mean charges of an element differed by 0.01 e in the median, and by about 0.3 e at most, in perchlorates, where our DFT code's match a calculation with all the electrons."}, "notes": ["A Bader charge is not an oxidation state: in a salt it's usually smaller, and in an alloy it also counts how the atoms share the space.", "Our own script averages the atoms' charges, and gives any maximum of the density on a bond between two like atoms of a non-metal or metalloid to those atoms.", "The values leave out spin–orbit coupling.", "The remaining notes are on the crystal's structure and ground state.", "Nearly all the compounds of Fr from which the hull is built are copies of like elements' compounds, so a missing competing phase is likelier than usual.", "r²SCAN+rVV10 puts Cu's and Ag's filled d levels too high, so such a compound's gap is typically 1 to 2 eV too narrow, and can close.", "With spin–orbit coupling a gap in r²SCAN+rVV10 is usually too narrow, so it needn't be nearer the real one than the gap without."], "structure": {"cell": {"a": 11.106}, "sites": [["Fr", "8c", 0.25, 0.25, 0.25], ["Ag", "4a", 0, 0, 0], ["Lu", "4b", 0.5, 0.5, 0.5], ["Br", "24e", 0.2546, 0, 0]], "relaxed_in": "r²SCAN+rVV10", "starting_structure": "a guess, made by putting other elements into another crystal's structure, with its cell estimated from like compounds, by learned potentials and a fit to DFT's volumes"}, "values": {"mean_charges_e": {"Fr": 0.87, "Ag": 0.57, "Lu": 2.02, "Br": -0.72}, "mean_basin_volumes_Å3": {"Fr": 43.0, "Ag": 19.4, "Lu": 13.9, "Br": 37.2}}, "ground_state": {"method": "r²SCAN+rVV10", "program": "our DFT code", "energy_above_hull_meV_per_atom": 0, "magnetic_order": "none"}, "run_times": {"this_property": ["Our DFT code, r²SCAN+rVV10 single point with Bader charges (10 atoms, 5×5×5 k-mesh): 43 s on 4 vCPUs (Intel Xeon)."]}}